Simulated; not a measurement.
{"series": "Local modes of C_O–Zr_Al in α-Al₂O₃, by charge", "what_changes": "the charge", "about": "These values are gathered from the members' own records, and the series may have further members that aren't given here. A pair of members is compared in the methods that have both. The methods disagree on it if two put it in opposite orders, each by more than any stated margin, and it's otherwise too close to tell if one is within that margin. Signs are counted likewise. A percentage is null where the mean size is within the margin. Agreement between methods doesn't show that they're right.", "quantities": [{"quantity": "the harmonic wavenumber of the highest local vibrational mode of the defect's light atoms and their neighbours, in cm⁻¹", "methods_and_checks": ["Plane-wave PAW DFT in VASP, by finite displacements, in cells of 64 to 224 sites. Each method relaxes the defect itself, on one fixed lattice. A mode counts as local only outside the host's phonon bands, so a defect with none may still vibrate faster than one whose mode lies in a gap between them. Another method's value is for the mode that is highest in r²SCAN, though it may not be that method's own highest. It's r²SCAN's value times their ratio, which may be from a smaller cell or fewer k-points. A small v is a vacancy. For modes of heavier atoms, r²SCAN passed a check against 45 measured lines in semiconductors, with none in an oxide. It found no mode for one. Its harmonic values of the rest were 2.0% off on average and 9% at worst, and its changes between defects in one host were 8% off, with the right sign in 269 of the 270 that were over 3%. HSE06 was about 2% off, and PBEsol and RPBE 3 to 4% too low."], "members": [{"member": "-1", "note": "In r²SCAN it lies 19% above the host's phonon bands. The light atom with the largest share is C (84%), which is nearest to Al at 1.86 Å and Al at 1.89 Å.", "r²SCAN": 1046.0, "HSE06": 1049.0, "PBEsol": 1028.0, "RPBE": 1038.0}, {"member": "+1", "note": "In r²SCAN it lies 3% above the host's phonon bands, but so near them that the longest longitudinal optical waves, which the cell lacks, may reach it. The light atom with the largest share is C (53%), which is nearest to O at 1.71 Å and Al at 1.97 Å.", "r²SCAN": 902.0, "HSE06": 906.0, "PBEsol": 894.0, "RPBE": 899.0}], "agreement": {"margin": 10.0, "all methods": {"on_each_member's_sign": {"agree": 2, "disagree": 0}, "on_each_pair's_order": {"agree": 1, "disagree": 0}}, "HSE06 against r²SCAN": {"on_each_member's_sign": {"agree": 2, "disagree": 0}, "on_each_pair's_order": {"agree": 1, "disagree": 0}, "mean_difference": 3.5, "mean_absolute_difference_as_percent_of_the_mean_size": 0.4, "mean_absolute_difference_in_changes_between_members_as_percent_of_their_mean_size": 0.7}, "PBEsol against r²SCAN": {"on_each_member's_sign": {"agree": 2, "disagree": 0}, "on_each_pair's_order": {"agree": 1, "disagree": 0}, "mean_difference": -13.0, "mean_absolute_difference_as_percent_of_the_mean_size": 1.3, "mean_absolute_difference_in_changes_between_members_as_percent_of_their_mean_size": 6.9}, "RPBE against r²SCAN": {"on_each_member's_sign": {"agree": 2, "disagree": 0}, "on_each_pair's_order": {"agree": 1, "disagree": 0}, "mean_difference": -5.5, "mean_absolute_difference_as_percent_of_the_mean_size": 0.6, "mean_absolute_difference_in_changes_between_members_as_percent_of_their_mean_size": 3.5}}}]}